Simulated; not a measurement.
{"reaction": "Pt(CH3)2(cod) + NH2 → Pt(CH2)(CH3)(cod) + NH3", "what": "Abstraction in the gas: NH2 takes H from C.", "abbreviations": {"cod": "1,5-cyclooctadiene, C8H12"}, "about": "One reaction of two uncharged molecules in the gas. The first is a precursor for atomic layer or chemical vapour deposition, a fragment of one or the product of its earlier exchanges, and the other a co-reactant, etchant, by-product or radical that it may meet. Such reactions run where doses overlap, and are only analogues of those on a surface. The reaction was listed by rule, so the same pair may react faster in another way, and its molecules may never have been made. Each is taken as a monomer, though some, such as BH3 and many of Al's, dimerise. Formulas show which atoms are joined, and no multiple bonds.", "method": {"program": "PySCF 2.15.1, in Gaussian basis sets with density fitting. Elements beyond Kr have scalar-relativistic core potentials, and lighter ones no relativity.", "search": "The learned potential OrbMol-v2 searched each molecule's shapes, conformers and spins. It sought the path from random guesses with the bonds half made, and by drawing the free molecules together, and followed each saddle down on both sides. Isomers of one complex are taken to interconvert freely.", "structures": "The lowest few forms of each molecule and the lowest path's saddles were relaxed in ωB97X-D3(BJ), in def2-TZVP with def2-SVP on C and H. So were that path's intermediates, and the reactants' complex and the deepest one where the potential binds them by over 34 kJ/mol, in one whole spin. That functional also gave the harmonic vibrations (by finite differences), the dipoles, the Mayer bond orders and the Hirshfeld charges, whose free atoms are spherical, spin-restricted Hartree–Fock ones.", "energies": "Single points on those structures in def2-TZVPD, with no counterpoise correction. ωB97M-V is the main method, and each molecule has the spin that is lowest in it. Open shells are unrestricted, and so is a singlet saddle, pair's complex or molecule with a partly filled d shell, where ωB97X-D3(BJ) finds that lower. Those states were tested for stability only in that functional, from which the others start. The d⁰ molecules of Cr, Ru and Os were tested too, unless a doubt says otherwise, but are taken as open shells only where all four functionals prefer that by 8 kJ/mol or more, since exact exchange favours it. Other singlet molecules are restricted and untested. r²SCAN has no exact exchange, and usually puts barriers too low. Spin–orbit coupling is left out, but for the levels of free O, OH and halogen atoms, which are from separate first-order PBE0 runs in our DFT code.", "thermal_terms": "Ideal gases at 1 bar, of rigid rotors with unscaled harmonic vibrations, each in one conformer. The entropy of modes under about 100 cm⁻¹ is damped by Grimme's formula. All the methods share these terms.", "rates": "Transition-state theory from the free reactants over each saddle, with Eckart's tunnelling. That is in series with their meeting, as hard spheres 5 Å across, and with the products' parting, by detailed balance with such a meeting (or for a single product, with its falling apart at kT/h). They're forward rates, in the limit of high pressure, with any complex in a steady state. An error of 10 kJ/mol changes one eightfold at 300 °C. The shared entropies' error can be tenfold too, and isn't in the spread."}, "known_errors": ["Against measurements on small molecules, ωB97M-V missed three of our five marks. Its reaction enthalpies are off by 7 kJ/mol on average (8%) in 27 cases with no transition metal, which passed, and by 20 (24%) in 14 with one, which missed. Its 16 rates of abstraction are off threefold on average, which passed. Its 12 other rates are off twentyfold, and their changes between like cases by 106%, which missed. The worst are its only two of transition metals: Ti(NMe2)4 with NH3 is ten million times too slow, for no known reason, and Fe(CO)4 with H2, which changes spin, 20,000 times too fast. Its 20 activation energies are off by 7 kJ/mol (42%), which missed. In that order CCSD(T), which lacks that Ti case, is off by 6%, 16%, elevenfold, eightfold and 21%. Four more cases have no calculated rate. Nearly all the rates are of silanes and germanes, and none is of Mo, W, Ru, Rh or Ir, nor of an exchange between centres, a silylation, an addition to an oxo or a transfer of O.", "In 47 random cases with a rate, most of them small, a separate search from other random starts gave one over ten times higher in 1 (2%), by 300,000 times, and over ten times lower in 2.", "DFT refines only the potential's lowest saddle for a stage, unless that fails. "], "molecules": {"Pt(CH3)2(cod)": {"spin": "singlet", "reacting_bonds": ["C–H 1.10 Å, order 0.96"], "charges_e": ["Pt +0.36", "C -0.27"], "dipole_D": 3.82, "symmetry_number": 2}, "NH2": {"spin": "doublet", "dipole_D": 1.95, "symmetry_number": 2}, "Pt(CH2)(CH3)(cod)": {"spin": "doublet", "charges_e": ["Pt +0.35"], "dipole_D": 3.78, "symmetry_number": 1}, "NH3": {"spin": "singlet", "reacting_bonds": ["N–H 1.01 Å, order 1.00"], "charges_e": ["N -0.33"], "dipole_D": 1.7, "symmetry_number": 3}}, "reaction_enthalpy_at_298_K_kJ_mol": {"ωB97M-V": -42.2, "PW6B95-D3(BJ)": -43.5, "PBE0-D3(BJ)": -44.4, "r²SCAN-D4": -46.4, "range": "4.2 kJ/mol, 10% of their mean size", "signs": "agree"}, "of_which_zero_point_kJ_mol": 5.6, "reaction_entropy_at_298_K_J_mol_K": 5.3, "ωB97M-V_reaction_free_energy_at_1_bar_kJ_mol": {"100 °C": -44.2, "200 °C": -44.9, "300 °C": -45.6, "400 °C": -46.3}, "paths": [{"whole_spin": "doublet", "tries": 224, "path": "The lowest found. A lower one may exist.", "stages": [{"saddle_between": "the reactants' complex and the products' complex, by descents on the potential, whose saddle is like this one", "imaginary_mode_cm-1": "1610i", "enthalpy_over_the_free_reactants_at_298_K_kJ_mol": {"ωB97M-V": 18.6, "PW6B95-D3(BJ)": 9.8, "PBE0-D3(BJ)": 2.8, "r²SCAN-D4": -3.0, "range": "21.6 kJ/mol, 253% of their mean size", "signs": "differ"}, "of_which_zero_point_kJ_mol": -1.8, "entropy_at_298_K_J_mol_K": -139.4, "parting": ["C–H 1.27 Å, order 0.63"], "forming": ["N–H 1.35 Å, order 0.44"], "charge_on_the_first_reactants_atoms_e": 0.09, "spin_on_them": 0.45, "structure_Å": "Pt 0.00 0.00 0.00; C -0.49 -0.48 -1.92; H -0.88 -1.68 -1.79; H -1.39 0.01 -2.32; H 0.31 -0.51 -2.68; C 1.97 -0.20 -0.56; H 2.13 -1.15 -1.10; H 2.66 -0.17 0.30; H 2.24 0.62 -1.25; C -2.04 -0.57 0.68; H -2.42 -1.19 -0.14; C -2.04 0.80 0.52; H -2.41 1.19 -0.44; C -1.93 1.82 1.64; H -2.54 2.70 1.38; H -2.39 1.41 2.55; C -0.49 2.28 1.91; H -0.41 2.74 2.91; H -0.22 3.07 1.19; C 0.55 1.18 1.77; H 1.56 1.54 1.56; C 0.41 -0.13 2.19; H 1.33 -0.73 2.24; C -0.79 -0.70 2.93; H -0.44 -1.47 3.62; H -1.24 0.09 3.55; C -1.85 -1.31 1.99; H -2.81 -1.41 2.51; H -1.54 -2.34 1.72; N -1.25 -2.98 -1.71; H -0.34 -3.34 -1.39; H -1.27 -3.21 -2.70"}], "lowest_complexes_found": [{"what": "the reactants' complex", "enthalpy_over_the_free_reactants_at_298_K_kJ_mol": {"ωB97M-V": -34.0, "PW6B95-D3(BJ)": -33.8, "PBE0-D3(BJ)": -33.9, "r²SCAN-D4": -43.8, "range": "10.0 kJ/mol, 27% of their mean size", "signs": "agree"}, "entropy_at_298_K_J_mol_K": -142.2, "parting": ["C–H 1.10 Å, order 0.93"], "forming": ["N–H 2.88 Å, order 0.00"], "other_bonds_between_the_two": ["Pt–N 2.23 Å, order 0.71"], "charge_on_the_first_reactants_atoms_e": 0.18, "spin_on_them": 0.56}]}], "rates": {"°C": [100, 200, 300, 400], "log10_rate_constant_cm3_per_molecule_and_s": {"ωB97M-V": [-15.7, -15.3, -14.9, -14.7], "PW6B95-D3(BJ)": [-14.6, -14.4, -14.2, -14.0], "PBE0-D3(BJ)": [-13.8, -13.7, -13.6, -13.5], "r²SCAN-D4": [-13.4, -13.4, -13.4, -13.3], "range": [2.3, 1.9, 1.5, 1.4]}, "ωB97M-V_log10_chance_per_collision": [-6.4, -6.1, -5.8, -5.5], "ωB97M-V_limited_at_300_°C_by": "a saddle", "ωB97M-V_tunnelling_factor_at_the_highest_saddle": [4.9, 2.7, 2.0, 1.7]}, "run_times": ["search over shapes, conformers and spins, with the learned potential OrbMol-v2, 2 runs (28 to 29 atoms): 115 to 180 s each on 16 vCPUs (AMD EPYC).", "ωB97X-D3(BJ) relaxations and vibrations, and single points in four functionals, in PySCF, 2 runs (28 to 29 atoms): 2,460 to 5,111 s each on 8 vCPUs (AMD EPYC).", "search over shapes, conformers and spins, with the learned potential OrbMol-v2, 2 runs (3 to 4 atoms): 9 to 12 s each on 4 vCPUs (AMD EPYC).", "ωB97X-D3(BJ) relaxations and vibrations, and single points in four functionals, in PySCF, 2 runs (3 to 4 atoms): 12 to 16 s each on 4 vCPUs (AMD EPYC).", "search for a reaction's path, with the learned potential OrbMol-v2, 2 runs (32 atoms): 1,086 to 1,181 s each on 16 vCPUs (AMD EPYC, Intel Xeon).", "ωB97X-D3(BJ) saddle search and vibrations, and single points in four functionals, in PySCF (32 atoms): 5,912 s on 16 vCPUs (AMD EPYC).", "ωB97X-D3(BJ) relaxation of a complex, its vibrations, and single points in four functionals, in PySCF (32 atoms): 5,409 s on 16 vCPUs (Intel Xeon)."]}